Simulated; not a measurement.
{"material": "Pm-3m YbIn(110) on F-43m GaP(110)", "family": "metals on semiconductors and insulators", "design": {"substrate": "GaP", "film": "YbIn", "fit": 1}, "method": "One abrupt interface between two stoichiometric slabs in vacuum, at 0 K, with the film strained to the substrate. Indices are on the axes of each space group's standard setting. Each crystal was relaxed beforehand in r²SCAN+rVV10 in VASP. The learned potential PET-MAD ranked its faces and endings, and with D3 chose the arrangement, and but for magnetic metals and some other magnets set the film's thinning and inner displacements and each slab's far face, which DFT holds as they are. r²SCAN+rVV10 in our DFT code (PAW, 480 eV, dipole correction) relaxed up to 6 Å on each side of the interface, and the same atoms of each slab alone, for up to three pairs of endings. The values are those of the pair with the highest work of separation less the cost of its two cuts, which is the potential's less what the bare slabs gain in DFT. Band edges are those of the unstrained bulk crystals in HSE06, plus any spin–orbit shift from r²SCAN in VASP, lined up by the atoms' potentials in each slab's middle, and followed to the interface along any field there.", "check_against_measurements": {"summary": "The barriers were compared with published measurements on 249 pairs, whatever face was measured and with a pair's two barriers related by its measured gap, and were 0.45 eV off for electrons and 0.53 for holes (root mean square), with the largest misses on wide gaps. Their differences between two substrates under one metal beat predicting none, though for electrons only narrowly without the gaps of over 5 eV, but those between two metals on one substrate didn't: they were 0.44 eV off against 0.38, though 70% of those measured at 0.2 eV or more had the right sign. The works were compared with those of 62 pairs, mostly from liquid drops on ceramics or glass and then raised by 28% (the median by which the solid metals' calculated surface energies exceed their liquids' measured surface tensions), and were 0.76 J/m² too high on average, most of all on nitrides, SiC and diamond, and their differences were worse than predicting none (1.04 against 0.54 J/m²). The dipole is unchecked. Where two metals' barriers were calculated to differ by 0.65 eV or more, the measured difference was typically a third of that, so a ranking of metals is the calculation's, and may not hold in real contacts. The 25 electron barriers that were calculated at 0.6 eV or less, with 1.5 eV or more for holes, were 0.5 eV too low on average. About a fifth of the library was added after this comparison: most of its magnets, ordered alloys and semimetals, every crystal of over 24 atoms, and those with Pr, Nd or a noble gas. Eleven electron barriers with those metals, seven of them Cr's, were then 0.77 eV off, or 0.43 without Cr on BN, which was 2.2 eV too low. Three more were stopped unfinished.", "properties": {"electron barrier": {"bar": "missed, with an error in a change of substrate of 0.63 eV, against a bar of 0.40 and 1.31 for predicting no change", "least_change_taken_as_resolved": "0.65 eV"}, "hole barrier": {"bar": "missed, with an error in a change of substrate of 0.80 eV, against a bar of 0.40 and 1.71 for predicting no change", "least_change_taken_as_resolved": "0.8 eV"}}, "failed": {"a barrier's change between two metals on one substrate": "an error of 0.44 eV, against a bar of 0.40 and 0.38 for predicting no change", "work of separation": "an error in a change of 1.04 J/m², against a bar of 0.45 and 0.54 for predicting no change"}}, "known_limit": "Against measurements of liquid metals on crystals with a gap, this method's works of separation did worse than predicting no change. They are those of ideal, clean faces, and can be many times the measured ones, above all on diamond, SiC and nitrides. Our DFT code often warns that a k-mesh, which is shifted off Γ, lacks the crystal's symmetry. For 107 bulk crystals with that warning, the HSE06 gaps were within 0.1 eV of VASP's. Its effect on the slabs is untested.", "warnings": ["Nothing tests how far the two crystals would react in time, or whether this interface could be grown. Other faces, endings or oxygen contents can give very different values."], "substrate": {"formula": "GaP", "space_group": "F-43m", "lattice_lengths_A": [5.434, 5.434, 5.434], "face": "(110)", "cells_in_the_ending": 1, "outer_planes_before_relaxing": "GaP, GaP at 1.9 Å", "on_the_relaxed_bare_face": "each element's outermost atom lies at a depth of 0.0 Å for P and 0.6 Å for Ga", "hse06_gap_eV": 2.21, "r2scan_rvv10_gap_without_spin_orbit_coupling_eV": 1.79, "spin_orbit_coupling_included": true, "bare_ionisation_energy_eV": 5.75, "bare_electron_affinity_eV": 3.53}, "film": {"formula": "YbIn", "space_group": "Pm-3m", "lattice_lengths_A": [3.741, 3.741, 3.741], "face": "(110)", "cells_in_the_ending": 1, "outer_planes_before_relaxing": "YbIn, YbIn at 2.6 Å", "on_the_relaxed_bare_face": "each element's outermost atom lies at a depth of 0.0 Å for In and 0.0 Å for Yb", "note": "The lattice lengths are the unstrained crystal's, and the bare levels the strained film's.", "bare_work_function_eV": 3.72}, "fit": "1 cell of YbIn(110) on 1 of GaP(110), with [001] along [1-10], in 20.9 Å² and 30 atoms; the film is strained by +2.7% and +2.7% in the plane and −1.1% along its normal", "values": {"electron_barrier_eV": 1.03, "hole_barrier_eV": 1.18, "work_of_separation_J_per_m2": 1.66, "shortest_distance_across_A": 2.86, "interface_dipole_eV": -0.85}, "standard_errors": {}, "definitions": {"electron_barrier_eV": "The substrate's conduction edge less the Fermi level.", "hole_barrier_eV": "The Fermi level less the substrate's valence edge.", "work_of_separation_J_per_m2": "The energy to part the interface into two relaxed slabs, with the film still strained.", "shortest_distance_across_A": "The shortest distance between an atom of the substrate and one of the film.", "interface_dipole_eV": "How far joining raises the film's levels against the substrate's, from where a common vacuum level puts them."}, "search": ["the learned potential PET-MAD, with D3's dispersion, relaxed 32 placings, and has a work of separation of 1.55 J/m² for this one", "GaP ends, before relaxing and in one cell of its face, in GaP, GaP at 1.9 Å", "YbIn ends, before relaxing and in one cell of its face, in YbIn, YbIn at 2.6 Å", "the potential has no spin, and was given Ca in place of Yb"], "other_endings": [], "bonding": "shortest distance across 2.86 Å (Yb–P, the film's atom first); contacts within 1.17 times their covalent radii and 0.7 Å of both atoms' shortest: Yb–P 9.6 per nm² at 2.86 Å, In–Ga 9.6 per nm² at 2.97–2.98 Å, Yb–Ga 9.6 per nm² at 3.14–3.37 Å", "structure": {"cell_A": [[3.843, 0.0, 0.0], [0.0, 5.434, 0.0], [0.0, 0.0, 44.8]], "symbols": "Ga P Ga P Ga P Ga P Ga P Ga P Ga P Ga P Ga P Ga P Yb In Yb In Yb In Yb In Yb In", "substrate_atoms": 20, "positions_from_the_learned_potential_A": [[1.92, 2.34, 7.77], [3.84, 1.2, 7.17], [3.84, 0.0, 9.22], [1.92, 4.08, 9.31], [1.92, 2.7, 11.24], [3.84, 1.34, 11.2], [0.0, 0.0, 13.14], [1.92, 4.08, 13.14], [1.92, 2.72, 15.06], [0.0, 1.36, 15.06], [0.0, 0.0, 16.98], [1.92, 4.08, 16.98], [1.92, 2.72, 18.9], [0.0, 1.36, 18.9], [0.0, 5.43, 20.81], [1.92, 4.08, 20.81], [1.92, 2.72, 22.7], [0.0, 1.37, 22.76], [3.84, 0.06, 24.71], [1.92, 4.01, 24.66], [3.83, 3.08, 37.63], [1.9, 0.36, 37.42], [3.83, 0.36, 34.74], [1.91, 3.08, 34.92], [3.83, 3.07, 32.11], [1.91, 0.35, 32.11], [3.83, 0.53, 29.52], [1.91, 3.29, 29.3], [3.84, 2.91, 26.53], [1.91, 0.33, 26.97]], "relaxed_positions_A": [[1.92, 2.34, 7.77], [3.84, 1.2, 7.17], [3.84, 0.0, 9.22], [1.92, 4.08, 9.31], [1.92, 2.7, 11.24], [3.84, 1.34, 11.2], [0.0, 0.0, 13.14], [1.92, 4.08, 13.14], [1.92, 2.72, 15.06], [0.0, 1.36, 15.06], [0.0, 0.0, 16.98], [1.92, 4.08, 16.98], [1.92, 2.72, 18.9], [0.0, 1.36, 18.9], [-0.0, 5.42, 20.82], [1.92, 4.07, 20.82], [1.92, 2.7, 22.73], [-0.0, 1.35, 22.75], [3.84, 0.11, 24.75], [1.92, 4.0, 24.69], [3.83, 3.28, 37.62], [1.91, 0.56, 37.41], [3.83, 0.56, 34.74], [1.91, 3.28, 34.92], [3.83, 3.27, 32.1], [1.91, 0.55, 32.1], [3.83, 0.61, 29.54], [1.91, 3.33, 29.29], [3.84, 2.96, 26.54], [1.91, 0.43, 27.0]], "largest_force_eV_per_A": 0.017}, "run_times": ["structure search with the learned potential PET-MAD and D3 (30 atoms): 76 s on 16 vCPUs (Intel Xeon).", "r²SCAN+rVV10 potentials and edges of a bulk crystal in our DFT code (2 atoms): 3 s on 16 vCPUs (AMD EPYC).", "HSE06 band edges of a bulk crystal in our DFT code (2 atoms): 8 s on 16 vCPUs (Intel Xeon).", "r²SCAN+rVV10 relaxation of a slab in our DFT code, 2 runs (10 to 30 atoms): 194 to 274 s each on 16 vCPUs (Intel Xeon).", "r²SCAN+rVV10 single point of a slab in our DFT code, 2 runs (10 to 30 atoms): 42 to 187 s each on 16 vCPUs (Intel Xeon).", "r²SCAN+rVV10 relaxation of a slab in our DFT code (20 atoms): 15 s on 16 vCPUs (AMD EPYC).", "r²SCAN+rVV10 single point of a slab in our DFT code (20 atoms): 11 s on 16 vCPUs (AMD EPYC)."]}